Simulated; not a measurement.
{"material": "Pm-3m Ti₃AlN(100) on Pm-3m LaAlO₃(110)", "family": "metals on semiconductors and insulators", "design": {"substrate": "LaAlO3 Pm-3m", "film": "Ti3AlN", "fit": 1}, "method": "One abrupt interface between two stoichiometric slabs in vacuum, at 0 K, with the film strained to the substrate. Indices are on the axes of each space group's standard setting. Each crystal was relaxed beforehand in r²SCAN+rVV10 in VASP. The learned potential PET-MAD ranked its faces and endings, and with D3 chose the arrangement, and but for magnetic metals and some other magnets set the film's thinning and inner displacements and each slab's far face, which DFT holds as they are. r²SCAN+rVV10 in our DFT code (PAW, 480 eV, dipole correction) relaxed up to 6 Å on each side of the interface, and the same atoms of each slab alone, for up to three pairs of endings. The values are those of the pair with the highest work of separation less the cost of its two cuts, which is the potential's less what the bare slabs gain in DFT. Band edges are those of the unstrained bulk crystals in HSE06, plus any spin–orbit shift from r²SCAN in VASP, lined up by the atoms' potentials in each slab's middle, and followed to the interface along any field there.", "check_against_measurements": {"summary": "The barriers were compared with published measurements on 249 pairs, whatever face was measured and with a pair's two barriers related by its measured gap, and were 0.45 eV off for electrons and 0.53 for holes (root mean square), with the largest misses on wide gaps. Their differences between two substrates under one metal beat predicting none, though for electrons only narrowly without the gaps of over 5 eV, but those between two metals on one substrate didn't: they were 0.44 eV off against 0.38, though 70% of those measured at 0.2 eV or more had the right sign. The works were compared with those of 62 pairs, mostly from liquid drops on ceramics or glass and then raised by 28% (the median by which the solid metals' calculated surface energies exceed their liquids' measured surface tensions), and were 0.76 J/m² too high on average, most of all on nitrides, SiC and diamond, and their differences were worse than predicting none (1.04 against 0.54 J/m²). The dipole is unchecked. Where two metals' barriers were calculated to differ by 0.65 eV or more, the measured difference was typically a third of that, so a ranking of metals is the calculation's, and may not hold in real contacts. The 25 electron barriers that were calculated at 0.6 eV or less, with 1.5 eV or more for holes, were 0.5 eV too low on average. About a fifth of the library was added after this comparison: most of its magnets, ordered alloys and semimetals, every crystal of over 24 atoms, and those with Pr, Nd or a noble gas. Eleven electron barriers with those metals, seven of them Cr's, were then 0.77 eV off, or 0.43 without Cr on BN, which was 2.2 eV too low. Three more were stopped unfinished.", "properties": {"electron barrier": {"bar": "missed, with an error in a change of substrate of 0.63 eV, against a bar of 0.40 and 1.31 for predicting no change", "least_change_taken_as_resolved": "0.65 eV"}, "hole barrier": {"bar": "missed, with an error in a change of substrate of 0.80 eV, against a bar of 0.40 and 1.71 for predicting no change", "least_change_taken_as_resolved": "0.8 eV"}}, "failed": {"a barrier's change between two metals on one substrate": "an error of 0.44 eV, against a bar of 0.40 and 0.38 for predicting no change", "work of separation": "an error in a change of 1.04 J/m², against a bar of 0.45 and 0.54 for predicting no change"}}, "known_limit": "Against measurements of liquid metals on crystals with a gap, this method's works of separation did worse than predicting no change. They are those of ideal, clean faces, and can be many times the measured ones, above all on diamond, SiC and nitrides.", "warnings": ["Nothing tests how far the two crystals would react in time, or whether this interface could be grown. Other faces, endings or oxygen contents can give very different values."], "caution": "Some of these results are doubtful; see the notes after them.", "substrate": {"formula": "LaAlO3", "space_group": "Pm-3m", "lattice_lengths_A": [3.775, 3.775, 3.775], "face": "(110)", "cells_in_the_ending": 1, "outer_planes_before_relaxing": "O, LaAlO at 1.3 Å, O₂ at 2.7 Å (the cut goes through a plane of O₂, and leaves it partly filled, with O)", "on_the_relaxed_bare_face": "each element's outermost atom lies at a depth of 0.0 Å for O, 0.9 Å for La and 1.1 Å for Al", "hse06_gap_eV": 4.87, "r2scan_rvv10_gap_without_spin_orbit_coupling_eV": 4.0, "spin_orbit_coupling_included": true, "bare_ionisation_energy_eV": 7.39, "bare_electron_affinity_eV": 2.52}, "film": {"formula": "Ti3AlN", "space_group": "Pm-3m", "lattice_lengths_A": [4.11, 4.11, 4.11], "face": "(100)", "cells_in_the_ending": 1, "outer_planes_before_relaxing": "TiAl, Ti₂N at 2.1 Å", "on_the_relaxed_bare_face": "each element's outermost atom lies at a depth of 0.0 Å for Ti, 0.0 Å for Al and 2.0 Å for N", "note": "The lattice lengths are the unstrained crystal's, and the bare levels the strained film's.", "bare_work_function_eV": 4.15}, "fit": "6 cells of Ti₃AlN(100) on 5 of LaAlO₃(110), with [012] along [1-1-2], in 100.8 Å² and 265 atoms; the film is strained by +2.7% and −3.2% in the plane and +0.6% along its normal", "values": {"electron_barrier_eV": 0.68, "hole_barrier_eV": 4.18, "work_of_separation_J_per_m2": 1.73, "shortest_distance_across_A": 1.8, "interface_dipole_eV": 0.94}, "standard_errors": {}, "definitions": {"electron_barrier_eV": "The substrate's conduction edge less the Fermi level.", "hole_barrier_eV": "The Fermi level less the substrate's valence edge.", "work_of_separation_J_per_m2": "The energy to part the interface into two relaxed slabs, with the film still strained.", "shortest_distance_across_A": "The shortest distance between an atom of the substrate and one of the film.", "interface_dipole_eV": "How far joining raises the film's levels against the substrate's, from where a common vacuum level puts them."}, "search": ["the learned potential PET-MAD, with D3's dispersion, relaxed 32 placings of 2 pairs of endings, and has a work of separation of 1.91 J/m² for this one", "LaAlO₃ ends, before relaxing and in one cell of its face, in O, LaAlO at 1.3 Å, O₂ at 2.7 Å (the cut goes through a plane of O₂, and leaves it partly filled, with O)", "Ti₃AlN ends, before relaxing and in one cell of its face, in TiAl, Ti₂N at 2.1 Å"], "other_endings": ["in the same DFT with Ti₃AlN ending in Ti₂N, TiAl at 2.1 Å, which ranks 0.32 J/m² behind: electron barrier 0.45 eV, hole barrier 4.42 eV, dipole +0.79 eV and work of separation 1.43 J/m², with a bare work function of 3.77 eV for Ti₃AlN and Ti–O nearest across (its joined cell's furthest atom, of O, moved 0.85 Å)"], "bonding": "shortest distance across 1.80 Å (Al–O, the film's atom first); contacts within 1.17 times their covalent radii and 0.7 Å of both atoms' shortest: Al–O 1.0 per nm² at 1.80 Å, Ti–O 5.0 per nm² at 1.92–2.06 Å, Ti–Al 1.0 per nm² at 3.24 Å, Al–La 4.0 per nm² at 3.25–3.59 Å", "structure": {"cell_A": [[-7.55, 5.338, 0.0], [-3.775, -10.677, 0.0], [0.0, 0.0, 44.8]], "symbols": "O La Al O O O La Al O O O La Al O O O La Al O O O La Al O O O La Al O O O La Al O O O La Al O O O La Al O O O La Al O O O La Al O O O La Al O O O La Al O O O La Al O O O La Al O O O La Al O O O La Al O O O La Al O O O La Al O O O La Al O O O La Al O O O La Al O O O La Al O O O La Al O O O La Al O O O La Al O O O La Al O O O La Al O O O La Al O O O La Al O O O La Al O O O La Al O O O La Al O O O La Al O O O La Al O O Ti Ti N Ti Al Ti Ti N Ti Al Ti Ti N Ti Al Ti Ti N Ti Al Ti Ti N Ti Al Ti Ti N Ti Al Ti Ti N Ti Al Ti Ti N Ti Al Ti Ti N Ti Al Ti Ti N Ti Al Ti Ti N Ti Al Ti Ti N Ti Al Ti Ti N Ti Al Ti Ti N Ti Al Ti Ti N Ti Al Ti Ti N Ti Al Ti Ti N Ti Al Ti Ti N Ti Al", "substrate_atoms": 175, "positions_from_the_learned_potential_A": [[-5.66, -1.01, 7.21], [-7.55, -0.06, 8.18], [-5.66, -2.51, 8.29], [-7.55, -2.81, 8.11], [-5.66, -4.06, 9.42], [-5.66, -1.44, 9.74], [-7.55, -2.69, 10.92], [-5.66, 0.0, 10.9], [-7.55, 0.02, 10.9], [-5.66, -1.27, 12.3], [-5.66, -3.96, 12.19], [-7.55, -5.34, 13.57], [-5.66, -2.67, 13.57], [-7.55, -2.67, 13.57], [-5.66, -4.0, 14.91], [-5.66, -1.33, 14.91], [-7.55, -2.67, 16.24], [-5.66, -5.34, 16.24], [-7.55, -5.34, 16.24], [-5.66, -1.33, 17.58], [-5.66, -4.0, 17.58], [-7.55, -5.34, 18.91], [-5.66, -2.67, 18.91], [-7.55, -2.67, 18.91], [-5.66, -3.98, 20.32], [-5.63, -1.35, 20.27], [-7.56, -2.68, 21.57], [-5.69, -5.34, 21.59], [-7.57, -5.4, 21.59], [-5.78, -1.4, 22.94], [-5.81, -4.06, 23.06], [-7.5, -5.35, 24.37], [-5.64, -2.7, 24.35], [-7.61, -2.75, 24.68], [-5.37, -1.3, 25.47], [-9.44, -6.35, 7.21], [-7.55, 5.28, 8.18], [-5.66, 2.82, 8.29], [-7.55, 2.53, 8.11], [-5.66, 1.28, 9.42], [-5.66, 3.9, 9.74], [-7.55, 2.65, 10.92], [-9.44, -5.33, 10.9], [-3.77, -10.66, 10.9], [-9.44, -6.61, 12.3], [-5.66, 1.38, 12.19], [-7.55, 0.0, 13.57], [-5.66, 2.67, 13.57], [-7.55, 2.67, 13.57], [-5.66, 1.33, 14.91], [-5.66, 4.0, 14.91], [-7.55, 2.67, 16.24], [-5.66, -0.0, 16.24], [-7.55, 0.0, 16.24], [-5.66, 4.0, 17.58], [-5.66, 1.33, 17.58], [-7.55, 0.0, 18.91], [-5.66, 2.67, 18.91], [-7.55, 2.67, 18.91], [-5.63, 1.33, 20.26], [-5.68, 4.0, 20.25], [-7.53, 2.63, 21.49], [-5.7, -0.02, 21.6], [-7.55, -0.01, 21.49], [-5.84, 3.91, 22.88], [-5.73, 1.33, 22.91], [-7.5, -0.17, 24.47], [-5.5, 2.72, 24.23], [-6.04, 1.49, 25.39], [-9.44, -6.52, 25.36], [-1.89, -1.01, 7.21], [-3.77, -0.06, 8.18], [-1.89, -2.51, 8.29], [-3.77, -2.81, 8.11], [-1.89, -4.06, 9.42], [-1.89, -1.44, 9.74], [-3.78, -2.69, 10.92], [-1.89, 0.0, 10.9], [-3.77, 0.02, 10.9], [-1.89, -1.27, 12.3], [-1.89, -3.96, 12.19], [-3.77, -5.34, 13.57], [-1.89, -2.67, 13.57], [-3.77, -2.67, 13.57], [-1.89, -4.0, 14.91], [-1.89, -1.33, 14.91], [-3.77, -2.67, 16.24], [-1.89, -5.34, 16.24], [-3.77, -5.34, 16.24], [-1.89, -1.33, 17.58], [-1.89, -4.0, 17.58], [-3.77, -5.34, 18.91], [-1.89, -2.67, 18.91], [-3.77, -2.67, 18.91], [-1.9, -3.95, 20.35], [-1.89, -1.32, 20.27], [-3.83, -2.64, 21.51], [-9.39, -0.03, 21.61], [-3.73, -5.24, 21.72], [-1.74, -1.38, 22.97], [-1.55, -4.04, 23.27], [-3.86, -5.42, 24.21], [-2.03, -2.62, 24.22], [-3.77, -2.8, 24.09], [-1.35, -1.73, 25.61], [-5.66, -6.35, 7.21], [-7.55, -5.4, 8.18], [-5.66, -7.85, 8.29], [-3.77, 2.53, 8.11], [-1.89, 1.28, 9.42], [-5.66, -6.78, 9.74], [-3.78, 2.65, 10.92], [-5.66, -5.33, 10.9], [-7.55, -5.32, 10.9], [-5.66, -6.61, 12.3], [-5.66, -9.3, 12.19], [-3.77, 0.0, 13.57], [-5.66, -8.01, 13.57], [-3.77, 2.67, 13.57], [-1.89, 1.33, 14.91], [-5.66, -6.67, 14.91], [-3.77, 2.67, 16.24], [-1.89, 0.0, 16.24], [-3.77, 0.0, 16.24], [-5.66, -6.67, 17.58], [-1.89, 1.33, 17.58], [-3.77, 0.0, 18.91], [-5.66, -8.01, 18.91], [-3.77, 2.67, 18.91], [-5.7, -9.31, 20.32], [-5.61, -6.64, 20.23], [-3.79, 2.66, 21.5], [-1.87, -0.01, 21.62], [-3.78, -0.05, 21.68], [-5.64, -6.72, 22.81], [-1.89, 1.21, 23.06], [-3.9, 0.08, 24.25], [-5.65, -7.99, 24.12], [-3.74, 2.59, 24.09], [-5.73, -6.73, 25.4], [-9.44, -1.01, 7.21], [-3.77, -5.4, 8.18], [-9.44, -2.51, 8.29], [-3.77, -8.15, 8.11], [-9.44, -4.06, 9.42], [-9.44, -1.44, 9.74], [-3.78, -8.03, 10.92], [-1.89, -5.33, 10.9], [-3.77, -5.32, 10.9], [-9.44, -1.27, 12.3], [-9.44, -3.96, 12.19], [0.0, 0.0, 13.57], [-9.44, -2.67, 13.57], [-3.77, -8.01, 13.57], [-9.44, -4.0, 14.91], [-9.44, -1.33, 14.91], [-3.77, -8.01, 16.24], [-9.44, -5.34, 16.24], [0.0, 0.0, 16.24], [-9.44, -1.33, 17.58], [-9.44, -4.0, 17.58], [0.0, 0.0, 18.91], [-9.44, -2.67, 18.91], [-3.77, -8.01, 18.91], [-9.41, -3.97, 20.31], [-9.49, -1.31, 20.24], [-3.75, -8.0, 21.52], [-9.44, -5.35, 21.6], [-3.76, -10.59, 21.59], [-9.34, -1.42, 22.86], [-9.34, -4.09, 23.11], [-11.23, -5.26, 24.23], [-9.48, -2.61, 24.35], [-3.78, -8.05, 24.08], [-9.63, -1.0, 25.37], [-10.05, -4.6, 37.26], [-7.22, 3.41, 37.25], [-0.61, -0.15, 37.59], [-0.61, -0.15, 35.38], [-9.1, -6.38, 35.39], [-10.05, -4.6, 33.33], [-7.22, 3.41, 33.32], [-0.61, -0.15, 33.32], [-0.57, -0.19, 31.28], [-9.1, -6.36, 31.29], [-10.02, -4.67, 29.19], [-7.23, 3.43, 29.12], [-0.62, -0.15, 29.21], [-1.07, -0.25, 27.19], [-9.21, -6.34, 27.16], [-8.16, 0.74, 37.26], [-9.11, -1.93, 37.25], [-2.5, -5.49, 37.59], [-2.5, -5.49, 35.38], [-7.22, -1.04, 35.39], [-8.16, 0.74, 33.33], [-9.11, -1.93, 33.32], [-2.5, -5.49, 33.32], [-2.61, -5.46, 31.26], [-7.23, -1.04, 31.28], [-8.21, 0.85, 29.38], [-9.15, -1.98, 29.3], [-2.5, -5.49, 29.2], [-2.19, -5.67, 27.18], [-7.2, -0.94, 27.74], [-2.5, -1.04, 37.26], [-3.44, -3.71, 37.25], [-4.39, -1.93, 37.59], [-4.39, -1.93, 35.38], [-1.56, -2.82, 35.39], [-2.5, -1.04, 33.33], [-3.44, -3.71, 33.32], [-4.39, -1.93, 33.32], [-4.34, -2.01, 31.28], [-1.57, -2.81, 31.33], [-2.47, -1.14, 29.26], [-3.49, -3.75, 29.05], [-4.38, -1.93, 29.24], [-4.67, -1.71, 27.2], [-1.53, -2.92, 27.17], [-4.39, 2.52, 37.26], [-5.33, -0.15, 37.25], [-6.27, 1.63, 37.59], [-6.28, 1.63, 35.38], [-3.44, 0.74, 35.39], [-4.39, 2.52, 33.33], [-5.33, -0.15, 33.32], [-6.27, 1.63, 33.32], [-6.3, 1.72, 31.31], [-3.42, 0.76, 31.3], [-4.42, 2.66, 29.21], [-5.28, -0.11, 29.43], [-6.27, 1.67, 29.3], [-6.17, 1.5, 27.29], [-3.47, 0.79, 27.5], [-4.39, -6.38, 37.26], [-5.33, -9.05, 37.25], [-6.27, -7.27, 37.59], [-6.28, -7.27, 35.38], [-3.44, -8.16, 35.39], [-4.39, -6.38, 33.33], [-5.33, -9.04, 33.32], [-6.27, -7.27, 33.32], [-6.29, -7.19, 31.26], [-3.44, -8.17, 31.29], [-4.36, -6.41, 29.06], [-5.31, -9.05, 29.32], [-6.26, -7.25, 29.2], [-6.08, -7.38, 27.14], [-3.37, -8.41, 27.17], [-6.28, -2.82, 37.26], [-7.22, -5.49, 37.25], [-8.16, -3.71, 37.59], [-8.16, -3.71, 35.38], [-5.33, -4.6, 35.39], [-6.27, -2.82, 33.33], [-7.22, -5.49, 33.32], [-8.16, -3.71, 33.32], [-8.11, -3.78, 31.25], [-5.32, -4.62, 31.27], [-6.25, -2.87, 29.28], [-7.17, -5.47, 28.97], [-8.16, -3.74, 29.16], [-8.07, -3.36, 27.09], [-5.39, -4.49, 27.07]], "relaxed_positions_A": [[-5.66, -1.01, 7.21], [-7.55, -0.06, 8.18], [-5.66, -2.51, 8.29], [-7.55, -2.81, 8.11], [-5.66, -4.06, 9.42], [-5.66, -1.44, 9.74], [-7.55, -2.69, 10.92], [-5.66, 0.0, 10.9], [-7.55, 0.02, 10.9], [-5.66, -1.27, 12.3], [-5.66, -3.96, 12.19], [-7.55, -5.34, 13.57], [-5.66, -2.67, 13.57], [-7.55, -2.67, 13.57], [-5.66, -4.0, 14.91], [-5.66, -1.33, 14.91], [-7.55, -2.67, 16.24], [-5.66, -5.34, 16.24], [-7.55, -5.34, 16.24], [-5.66, -1.33, 17.58], [-5.66, -4.0, 17.58], [-7.55, -5.34, 18.91], [-5.66, -2.67, 18.91], [-7.55, -2.67, 18.91], [-5.66, -3.99, 20.29], [-5.62, -1.34, 20.24], [-7.56, -2.68, 21.58], [-5.69, -5.34, 21.59], [-7.57, -5.42, 21.56], [-5.83, -1.39, 22.91], [-5.83, -4.05, 23.04], [-7.55, -5.34, 24.38], [-5.68, -2.65, 24.28], [-7.59, -2.73, 24.62], [-5.38, -1.33, 25.48], [-9.44, -6.35, 7.21], [-7.55, 5.28, 8.18], [-5.66, 2.82, 8.29], [-7.55, 2.53, 8.11], [-5.66, 1.28, 9.42], [-5.66, 3.9, 9.74], [-7.55, 2.65, 10.92], [-9.44, -5.33, 10.9], [-3.77, -10.66, 10.9], [-9.44, -6.61, 12.3], [-5.66, 1.38, 12.19], [-7.55, 0.0, 13.57], [-5.66, 2.67, 13.57], [-7.55, 2.67, 13.57], [-5.66, 1.33, 14.91], [-5.66, 4.0, 14.91], [-7.55, 2.67, 16.24], [-5.66, 0.0, 16.24], [-7.55, 0.0, 16.24], [-5.66, 4.0, 17.58], [-5.66, 1.33, 17.58], [-7.55, 0.0, 18.91], [-5.66, 2.67, 18.91], [-7.55, 2.67, 18.91], [-5.61, 1.32, 20.23], [-5.69, 4.01, 20.22], [-7.54, 2.64, 21.52], [-5.7, -0.01, 21.61], [-7.55, 0.0, 21.42], [-5.84, 3.92, 22.88], [-5.82, 1.36, 22.9], [-7.53, -0.1, 24.45], [-5.51, 2.69, 24.23], [-5.99, 1.44, 25.41], [-9.48, -6.55, 25.37], [-1.89, -1.01, 7.21], [-3.77, -0.06, 8.18], [-1.89, -2.51, 8.29], [-3.77, -2.81, 8.11], [-1.89, -4.06, 9.42], [-1.89, -1.44, 9.74], [-3.78, -2.69, 10.92], [-1.89, 0.0, 10.9], [-3.77, 0.02, 10.9], [-1.89, -1.27, 12.3], [-1.89, -3.96, 12.19], [-3.77, -5.34, 13.57], [-1.89, -2.67, 13.57], [-3.77, -2.67, 13.57], [-1.89, -4.0, 14.91], [-1.89, -1.33, 14.91], [-3.77, -2.67, 16.24], [-1.89, -5.34, 16.24], [-3.77, -5.34, 16.24], [-1.89, -1.33, 17.58], [-1.89, -4.0, 17.58], [-3.77, -5.34, 18.91], [-1.89, -2.67, 18.91], [-3.77, -2.67, 18.91], [-1.92, -3.95, 20.31], [-1.9, -1.28, 20.22], [-3.79, -2.64, 21.56], [-9.39, 0.01, 21.63], [-3.75, -5.24, 21.72], [-1.72, -1.47, 22.86], [-1.63, -4.06, 23.14], [-3.87, -5.36, 24.26], [-2.01, -2.61, 24.3], [-3.79, -2.77, 24.05], [-1.7, -1.1, 25.38], [-5.66, -6.35, 7.21], [-7.55, -5.4, 8.18], [-5.66, -7.85, 8.29], [-3.77, 2.53, 8.11], [-1.89, 1.28, 9.42], [-5.66, -6.78, 9.74], [-3.78, 2.65, 10.92], [-5.66, -5.33, 10.9], [-7.55, -5.32, 10.9], [-5.66, -6.61, 12.3], [-5.66, -9.3, 12.19], [-3.77, 0.0, 13.57], [-5.66, -8.01, 13.57], [-3.77, 2.67, 13.57], [-1.89, 1.33, 14.91], [-5.66, -6.67, 14.91], [-3.77, 2.67, 16.24], [-1.89, 0.0, 16.24], [-3.77, 0.0, 16.24], [-5.66, -6.67, 17.58], [-1.89, 1.33, 17.58], [-3.77, 0.0, 18.91], [-5.66, -8.01, 18.91], [-3.77, 2.67, 18.91], [-5.71, -9.3, 20.31], [-5.6, -6.62, 20.2], [-3.79, 2.65, 21.55], [-1.87, -0.02, 21.63], [-3.78, -0.04, 21.7], [-5.65, -6.74, 22.79], [-1.86, 1.22, 23.05], [-3.78, 0.04, 24.38], [-5.65, -7.97, 24.14], [-3.74, 2.58, 24.08], [-5.77, -6.67, 25.4], [-9.44, -1.01, 7.21], [-3.77, -5.4, 8.18], [-9.44, -2.51, 8.29], [-3.77, -8.15, 8.11], [-9.44, -4.06, 9.42], [-9.44, -1.44, 9.74], [-3.78, -8.03, 10.92], [-1.89, -5.33, 10.9], [-3.77, -5.32, 10.9], [-9.44, -1.27, 12.3], [-9.44, -3.96, 12.19], [0.0, 0.0, 13.57], [-9.44, -2.67, 13.57], [-3.77, -8.01, 13.57], [-9.44, -4.0, 14.91], [-9.44, -1.33, 14.91], [-3.77, -8.01, 16.24], [-9.44, -5.34, 16.24], [0.0, 0.0, 16.24], [-9.44, -1.33, 17.58], [-9.44, -4.0, 17.58], [0.0, 0.0, 18.91], [-9.44, -2.67, 18.91], [-3.77, -8.01, 18.91], [-9.41, -3.98, 20.27], [-9.51, -1.29, 20.21], [-3.75, -7.99, 21.55], [-9.44, -5.35, 21.6], [-3.76, -10.58, 21.54], [-9.31, -1.42, 22.83], [-9.33, -4.05, 23.03], [-11.24, -5.2, 24.26], [-9.46, -2.56, 24.29], [-3.76, -8.0, 24.07], [-9.62, -1.03, 25.36], [-10.2, -4.67, 37.31], [-7.37, 3.34, 37.3], [-0.76, -0.22, 37.64], [-0.76, -0.22, 35.43], [-9.26, -6.45, 35.44], [-10.2, -4.67, 33.37], [-7.37, 3.34, 33.37], [-0.76, -0.22, 33.37], [-0.68, -0.31, 31.31], [-9.25, -6.43, 31.33], [-10.18, -4.77, 29.24], [-7.44, 3.34, 29.12], [-0.79, -0.22, 29.23], [-1.29, -0.19, 27.18], [-9.37, -6.37, 27.16], [-8.31, 0.67, 37.31], [-9.26, -2.0, 37.3], [-2.65, -5.56, 37.64], [-2.65, -5.56, 35.43], [-7.37, -1.11, 35.44], [-8.31, 0.67, 33.37], [-9.26, -2.0, 33.37], [-2.65, -5.55, 33.37], [-2.76, -5.51, 31.31], [-7.38, -1.12, 31.34], [-8.37, 0.73, 29.45], [-9.24, -2.04, 29.34], [-2.66, -5.61, 29.24], [-2.3, -5.75, 27.22], [-7.31, -1.01, 27.68], [-2.65, -1.11, 37.31], [-3.6, -3.78, 37.3], [-4.54, -2.0, 37.64], [-4.54, -2.0, 35.43], [-1.71, -2.89, 35.44], [-2.65, -1.11, 33.37], [-3.6, -3.77, 33.37], [-4.54, -2.0, 33.37], [-4.49, -2.1, 31.33], [-1.73, -2.89, 31.36], [-2.65, -1.18, 29.3], [-3.59, -3.81, 29.15], [-4.53, -1.99, 29.27], [-4.74, -1.85, 27.24], [-1.68, -3.04, 27.16], [-4.54, 2.45, 37.31], [-5.48, -0.22, 37.3], [-6.42, 1.56, 37.64], [-6.43, 1.56, 35.43], [-3.59, 0.67, 35.44], [-4.54, 2.45, 33.37], [-5.48, -0.22, 33.37], [-6.43, 1.56, 33.37], [-6.48, 1.69, 31.34], [-3.59, 0.69, 31.34], [-4.6, 2.61, 29.24], [-5.46, -0.17, 29.46], [-6.44, 1.6, 29.32], [-6.36, 1.46, 27.29], [-3.67, 0.76, 27.55], [-4.54, -6.45, 37.31], [-5.48, -9.12, 37.3], [-6.42, -7.34, 37.64], [-6.43, -7.33, 35.43], [-3.59, -8.23, 35.44], [-4.54, -6.45, 33.37], [-5.48, -9.11, 33.37], [-6.43, -7.33, 33.37], [-6.49, -7.22, 31.29], [-3.6, -8.24, 31.31], [-4.52, -6.47, 29.13], [-5.5, -9.12, 29.39], [-6.41, -7.33, 29.19], [-6.15, -7.54, 27.11], [-3.5, -8.51, 27.22], [-6.43, -2.89, 37.31], [-7.37, -5.56, 37.3], [-8.31, -3.78, 37.64], [-8.31, -3.78, 35.43], [-5.48, -4.67, 35.44], [-6.43, -2.89, 33.37], [-7.37, -5.55, 33.37], [-8.31, -3.77, 33.37], [-8.22, -3.88, 31.29], [-5.47, -4.68, 31.3], [-6.38, -2.95, 29.3], [-7.33, -5.54, 28.98], [-8.31, -3.81, 29.2], [-8.16, -3.45, 27.13], [-5.46, -4.57, 27.14]], "largest_force_eV_per_A": 0.069}, "notes_on_the_results": {"warnings": ["LaAlO₃'s bare levels, and so the dipole, are those of its partly filled plane, and may be far from a real surface's. So may the line-up, where the crystals hardly bond.", "The joined cell has rearranged, moving an atom of O in LaAlO₃ by 2.3 Å, and another search could end elsewhere.", "The crystals have begun to react or mix, and the values include that. These atoms have lost at least half of their shortest bonds to their own crystal, and are bonded to the other: 1 O of LaAlO₃ (from Al to Ti)."]}, "run_times": ["structure search with the learned potential PET-MAD and D3 (265 atoms): 1,063 s on 16 vCPUs (AMD EPYC).", "r²SCAN+rVV10 potentials and edges of a bulk crystal in our DFT code (5 atoms): 4 s on 16 vCPUs (AMD EPYC).", "HSE06 band edges of a bulk crystal in our DFT code (5 atoms): 5 s on 16 vCPUs (AMD EPYC).", "r²SCAN+rVV10 relaxation of a slab in our DFT code, 5 runs (90 to 265 atoms): 51 to 1,380 s each on 16 vCPUs (AMD EPYC, Intel Xeon).", "r²SCAN+rVV10 single point of a slab in our DFT code, 2 runs (265 atoms): 411 to 593 s each on 60 vCPUs (AMD EPYC, Intel Xeon).", "r²SCAN+rVV10 single point of a slab in our DFT code, 3 runs (90 to 175 atoms): 36 to 320 s each on 16 vCPUs (AMD EPYC)."]}